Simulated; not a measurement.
{"material": "Pnma NiSi(001) on R-3c RhF₃(01-12)", "family": "metals on semiconductors and insulators", "design": {"substrate": "RhF3", "film": "NiSi", "fit": 1}, "method": "One abrupt interface between two stoichiometric slabs in vacuum, at 0 K, with the film strained to the substrate. Indices are on the axes of each space group's standard setting. Each crystal was relaxed beforehand in r²SCAN+rVV10 in VASP. The learned potential PET-MAD ranked its faces and endings, and with D3 chose the arrangement, and but for magnetic metals and some other magnets set the film's thinning and inner displacements and each slab's far face, which DFT holds as they are. r²SCAN+rVV10 in our DFT code (PAW, 480 eV, dipole correction) relaxed up to 6 Å on each side of the interface, and the same atoms of each slab alone, for up to three pairs of endings. The values are those of the pair with the highest work of separation less the cost of its two cuts, which is the potential's less what the bare slabs gain in DFT. Band edges are those of the unstrained bulk crystals in HSE06, plus any spin–orbit shift from r²SCAN in VASP, lined up by the atoms' potentials in each slab's middle, and followed to the interface along any field there.", "check_against_measurements": {"summary": "The barriers were compared with published measurements on 249 pairs, whatever face was measured and with a pair's two barriers related by its measured gap, and were 0.45 eV off for electrons and 0.53 for holes (root mean square), with the largest misses on wide gaps. Their differences between two substrates under one metal beat predicting none, though for electrons only narrowly without the gaps of over 5 eV, but those between two metals on one substrate didn't: they were 0.44 eV off against 0.38, though 70% of those measured at 0.2 eV or more had the right sign. The works were compared with those of 62 pairs, mostly from liquid drops on ceramics or glass and then raised by 28% (the median by which the solid metals' calculated surface energies exceed their liquids' measured surface tensions), and were 0.76 J/m² too high on average, most of all on nitrides, SiC and diamond, and their differences were worse than predicting none (1.04 against 0.54 J/m²). The dipole is unchecked. Where two metals' barriers were calculated to differ by 0.65 eV or more, the measured difference was typically a third of that, so a ranking of metals is the calculation's, and may not hold in real contacts. The 25 electron barriers that were calculated at 0.6 eV or less, with 1.5 eV or more for holes, were 0.5 eV too low on average. About a fifth of the library was added after this comparison: most of its magnets, ordered alloys and semimetals, every crystal of over 24 atoms, and those with Pr, Nd or a noble gas. Eleven electron barriers with those metals, seven of them Cr's, were then 0.77 eV off, or 0.43 without Cr on BN, which was 2.2 eV too low. Three more were stopped unfinished.", "properties": {"electron barrier": {"bar": "missed, with an error in a change of substrate of 0.63 eV, against a bar of 0.40 and 1.31 for predicting no change", "least_change_taken_as_resolved": "0.65 eV"}, "hole barrier": {"bar": "missed, with an error in a change of substrate of 0.80 eV, against a bar of 0.40 and 1.71 for predicting no change", "least_change_taken_as_resolved": "0.8 eV"}}, "failed": {"a barrier's change between two metals on one substrate": "an error of 0.44 eV, against a bar of 0.40 and 0.38 for predicting no change", "work of separation": "an error in a change of 1.04 J/m², against a bar of 0.45 and 0.54 for predicting no change"}}, "known_limit": "Against measurements of liquid metals on crystals with a gap, this method's works of separation did worse than predicting no change. They are those of ideal, clean faces, and can be many times the measured ones, above all on diamond, SiC and nitrides. Our DFT code often warns that a k-mesh, which is shifted off Γ, lacks the crystal's symmetry. For 107 bulk crystals with that warning, the HSE06 gaps were within 0.1 eV of VASP's. Its effect on the slabs is untested.", "warnings": ["Nothing tests how far the two crystals would react in time, or whether this interface could be grown. Other faces, endings or oxygen contents can give very different values."], "caution": "Some of these results are doubtful; see the notes after them.", "substrate": {"formula": "RhF3", "space_group": "R-3c", "lattice_lengths_A": [4.837, 4.837, 13.542], "face": "(01-12)", "cells_in_the_ending": 1, "outer_planes_before_relaxing": "F, F₂ at 1.2 Å, Rh₂ at 1.8 Å, F₂ at 2.4 Å (the cut goes through a plane of F₂, and leaves it partly filled, with F)", "on_the_relaxed_bare_face": "each element's outermost atom lies at a depth of 0.0 Å for F and 1.7 Å for Rh", "hse06_gap_eV": 3.2, "r2scan_rvv10_gap_without_spin_orbit_coupling_eV": 1.43, "spin_orbit_coupling_included": true, "bare_ionisation_energy_eV": 9.55, "bare_electron_affinity_eV": 6.35}, "film": {"formula": "NiSi", "space_group": "Pnma", "lattice_lengths_A": [5.109, 3.329, 5.567], "face": "(001)", "cells_in_the_ending": 1, "outer_planes_before_relaxing": "Si, Ni at 0.6 Å, Ni at 1.3 Å, Si at 1.9 Å", "on_the_relaxed_bare_face": "each element's outermost atom lies at a depth of 0.0 Å for Si and 1.0 Å for Ni", "note": "The lattice lengths are the unstrained crystal's, and the bare levels the strained film's.", "bare_work_function_eV": 4.7}, "fit": "3 cells of NiSi(001) on 2 of RhF₃(01-12), with [100] along [01-1-1], in 51.4 Å² and 172 atoms; the film is strained by +3.9% and −3.1% in the plane and +0.4% along its normal", "values": {"electron_barrier_eV": 1.52, "hole_barrier_eV": 1.68, "work_of_separation_J_per_m2": 2.31, "shortest_distance_across_A": 1.8, "interface_dipole_eV": -3.17}, "standard_errors": {}, "definitions": {"electron_barrier_eV": "The substrate's conduction edge less the Fermi level.", "hole_barrier_eV": "The Fermi level less the substrate's valence edge.", "work_of_separation_J_per_m2": "The energy to part the interface into two relaxed slabs, with the film still strained.", "shortest_distance_across_A": "The shortest distance between an atom of the substrate and one of the film.", "interface_dipole_eV": "How far joining raises the film's levels against the substrate's, from where a common vacuum level puts them."}, "search": ["the learned potential PET-MAD, with D3's dispersion, relaxed 32 placings, and has a work of separation of 2.38 J/m² for this one", "RhF₃ ends, before relaxing and in one cell of its face, in F, F₂ at 1.2 Å, Rh₂ at 1.8 Å, F₂ at 2.4 Å (the cut goes through a plane of F₂, and leaves it partly filled, with F)", "NiSi ends, before relaxing and in one cell of its face, in Si, Ni at 0.6 Å, Ni at 1.3 Å, Si at 1.9 Å"], "other_endings": [], "bonding": "shortest distance across 1.80 Å (Si–F, the film's atom first); contacts within 1.17 times their covalent radii and 0.7 Å of both atoms' shortest: Si–F 3.9 per nm² at 1.80–1.82 Å, Ni–F 1.9 per nm² at 1.97 Å, Si–Rh 3.9 per nm² at 2.31–2.42 Å", "structure": {"cell_A": [[0.0, 5.308, 0.0], [-9.674, 0.0, 0.0], [0.0, 0.0, 51.84]], "symbols": "F F F Rh Rh F F F F F F Rh Rh F F F F F F Rh Rh F F F F F F Rh Rh F F F F F F Rh Rh F F F F F F Rh Rh F F F F F F Rh Rh F F F F F F Rh Rh F F F F F F Rh Rh F F F F F F Rh Rh F F F F F F Rh Rh F F F F F F Rh Rh F F F F F F Rh Rh F F F F F F Rh Rh F F F Si Ni Ni Si Si Ni Ni Si Si Ni Ni Si Si Ni Ni Si Si Ni Ni Si Si Ni Ni Si Si Ni Ni Si Si Ni Ni Si Si Ni Ni Si Si Ni Ni Si Si Ni Ni Si Si Ni Ni Si Si Ni Ni Si Si Ni Ni Si Si Ni Ni Si", "substrate_atoms": 112, "positions_from_the_learned_potential_A": [[-0.87, 2.93, 6.67], [-3.35, 3.68, 7.71], [-4.12, 1.02, 7.7], [-4.93, 2.7, 8.36], [-2.52, 0.04, 8.36], [-1.7, 1.74, 8.98], [-0.88, 4.41, 8.97], [-3.28, 5.14, 10.17], [-4.04, 2.49, 10.17], [-0.79, 0.55, 11.33], [-1.62, 3.2, 11.33], [-2.42, 4.91, 11.94], [-4.83, 2.25, 11.95], [-4.05, 3.96, 12.56], [-3.21, 1.3, 12.56], [-0.84, 2.03, 13.73], [-1.58, 4.68, 13.73], [-3.21, 2.75, 14.89], [-4.05, 0.09, 14.89], [-4.84, 1.8, 15.51], [-2.42, 4.45, 15.51], [-1.63, 0.85, 16.12], [-0.79, 3.51, 16.12], [-3.25, 4.23, 17.29], [-4.0, 1.58, 17.29], [-0.79, 4.95, 18.45], [-1.63, 2.3, 18.45], [-2.42, 4.0, 19.07], [-4.84, 1.35, 19.07], [-4.05, 3.06, 19.69], [-3.21, 0.4, 19.69], [-0.84, 1.13, 20.85], [-1.58, 3.78, 20.85], [-3.21, 1.85, 22.02], [-4.05, 4.5, 22.02], [-4.84, 0.9, 22.63], [-2.42, 3.55, 22.63], [-1.63, 5.26, 23.25], [-0.79, 2.61, 23.25], [-3.25, 3.33, 24.41], [-4.0, 0.68, 24.41], [-0.79, 4.05, 25.58], [-1.63, 1.4, 25.58], [-2.4, 3.1, 26.2], [-4.84, 0.44, 26.18], [-4.03, 2.14, 26.8], [-3.21, 4.81, 26.8], [-0.78, 0.25, 28.04], [-1.61, 2.93, 27.98], [-3.14, 1.04, 29.08], [-3.97, 3.62, 29.13], [-4.73, 0.05, 29.64], [-2.5, 2.68, 30.01], [-1.62, 4.4, 30.62], [-0.77, 1.72, 30.78], [-3.84, 0.34, 31.42], [-5.71, 2.93, 6.67], [-8.19, 3.68, 7.71], [-8.96, 1.02, 7.7], [-0.1, 2.7, 8.36], [-7.36, 0.04, 8.36], [-6.53, 1.74, 8.98], [-5.72, 4.41, 8.97], [-8.11, 5.14, 10.17], [-8.87, 2.49, 10.17], [-5.63, 0.55, 11.33], [-6.46, 3.2, 11.33], [-7.25, 4.91, 11.94], [-9.67, 2.25, 11.95], [-8.88, 3.96, 12.56], [-8.05, 1.3, 12.56], [-5.67, 2.03, 13.73], [-6.42, 4.68, 13.73], [-8.05, 2.75, 14.89], [-8.88, 0.09, 14.89], [-9.67, 1.8, 15.51], [-7.26, 4.45, 15.51], [-6.46, 0.85, 16.12], [-5.63, 3.51, 16.12], [-8.09, 4.23, 17.29], [-8.84, 1.58, 17.29], [-5.63, 4.95, 18.45], [-6.46, 2.3, 18.45], [-7.26, 4.0, 19.07], [-9.67, 1.35, 19.07], [-8.88, 3.06, 19.69], [-8.05, 0.4, 19.69], [-5.67, 1.13, 20.85], [-6.42, 3.78, 20.85], [-8.05, 1.85, 22.02], [-8.88, 4.5, 22.02], [-9.67, 0.9, 22.63], [-7.26, 3.55, 22.63], [-6.46, 5.26, 23.25], [-5.63, 2.61, 23.25], [-8.09, 3.33, 24.41], [-8.84, 0.68, 24.41], [-5.63, 4.05, 25.58], [-6.46, 1.4, 25.58], [-7.25, 3.1, 26.19], [-9.67, 0.45, 26.21], [-8.85, 2.13, 26.84], [-8.07, 4.78, 26.85], [-5.68, 0.1, 27.93], [-6.47, 2.86, 27.94], [-7.97, 0.91, 29.31], [-8.89, 3.5, 29.38], [-9.61, 5.27, 29.84], [-7.19, 2.64, 29.97], [-6.23, 4.35, 30.54], [-5.42, 1.8, 30.18], [-8.72, 5.02, 31.56], [-3.87, 4.88, 45.17], [-2.26, 1.11, 44.69], [-2.26, 3.81, 44.01], [-3.87, 2.17, 43.49], [-2.26, 0.24, 42.55], [-3.87, 3.89, 41.95], [-3.87, 1.26, 41.28], [-2.26, 2.92, 40.65], [-3.87, 4.83, 39.8], [-2.26, 1.19, 39.19], [-2.26, 3.85, 38.49], [-3.87, 2.18, 37.87], [-2.27, 0.26, 37.0], [-3.91, 3.91, 36.4], [-3.93, 1.24, 35.73], [-2.28, 2.91, 35.15], [-3.89, 4.84, 34.21], [-2.35, 1.19, 33.72], [-2.23, 3.73, 33.0], [-3.68, 2.04, 32.03], [-7.09, 4.88, 45.17], [-5.48, 1.11, 44.69], [-5.48, 3.81, 44.01], [-7.09, 2.17, 43.49], [-5.48, 0.24, 42.55], [-7.09, 3.89, 41.95], [-7.09, 1.26, 41.28], [-5.48, 2.92, 40.65], [-7.09, 4.83, 39.8], [-5.48, 1.19, 39.19], [-5.48, 3.85, 38.49], [-7.09, 2.18, 37.87], [-5.5, 0.26, 37.04], [-7.05, 3.89, 36.35], [-7.05, 1.21, 35.71], [-5.47, 2.87, 35.03], [-7.0, 4.77, 34.08], [-5.53, 1.18, 33.53], [-5.3, 3.64, 32.91], [-7.16, 2.32, 32.26], [-0.64, 4.88, 45.17], [-8.71, 1.11, 44.69], [-8.7, 3.81, 44.01], [-0.64, 2.17, 43.49], [-8.71, 0.24, 42.55], [-0.64, 3.89, 41.95], [-0.64, 1.26, 41.28], [-8.71, 2.92, 40.65], [-0.64, 4.83, 39.8], [-8.71, 1.19, 39.19], [-8.71, 3.85, 38.49], [-0.64, 2.18, 37.87], [-8.68, 0.26, 37.0], [-0.64, 3.92, 36.4], [-0.63, 1.26, 35.74], [-8.68, 2.89, 35.11], [-0.7, 4.92, 34.22], [-8.59, 1.17, 33.65], [-8.85, 3.74, 33.04], [-0.68, 2.07, 32.55]], "relaxed_positions_A": [[-0.87, 2.93, 6.67], [-3.35, 3.68, 7.71], [-4.12, 1.02, 7.7], [-4.93, 2.7, 8.36], [-2.52, 0.04, 8.36], [-1.7, 1.74, 8.98], [-0.88, 4.41, 8.97], [-3.28, 5.14, 10.17], [-4.04, 2.49, 10.17], [-0.79, 0.55, 11.33], [-1.62, 3.2, 11.33], [-2.42, 4.91, 11.94], [-4.83, 2.25, 11.95], [-4.05, 3.96, 12.56], [-3.21, 1.3, 12.56], [-0.84, 2.03, 13.73], [-1.58, 4.68, 13.73], [-3.21, 2.75, 14.89], [-4.05, 0.09, 14.89], [-4.84, 1.8, 15.51], [-2.42, 4.45, 15.51], [-1.63, 0.85, 16.12], [-0.79, 3.51, 16.12], [-3.25, 4.23, 17.29], [-4.0, 1.58, 17.29], [-0.79, 4.95, 18.45], [-1.63, 2.3, 18.45], [-2.42, 4.0, 19.07], [-4.84, 1.35, 19.07], [-4.05, 3.06, 19.69], [-3.21, 0.4, 19.69], [-0.84, 1.13, 20.85], [-1.58, 3.78, 20.85], [-3.21, 1.85, 22.02], [-4.05, 4.5, 22.02], [-4.84, 0.9, 22.63], [-2.42, 3.55, 22.63], [-1.63, 5.26, 23.25], [-0.79, 2.61, 23.25], [-3.25, 3.33, 24.41], [-4.0, 0.68, 24.41], [-0.79, 4.05, 25.58], [-1.63, 1.4, 25.58], [-2.4, 3.1, 26.2], [-4.84, 0.44, 26.17], [-4.05, 2.15, 26.79], [-3.21, 4.81, 26.8], [-0.8, 0.26, 28.03], [-1.6, 2.93, 27.99], [-3.16, 1.03, 29.02], [-3.99, 3.61, 29.08], [-4.73, 0.03, 29.6], [-2.53, 2.67, 29.97], [-1.61, 4.37, 30.58], [-0.8, 1.7, 30.79], [-3.81, 0.32, 31.38], [-5.71, 2.93, 6.67], [-8.19, 3.68, 7.71], [-8.96, 1.02, 7.7], [-0.1, 2.7, 8.36], [-7.36, 0.04, 8.36], [-6.53, 1.74, 8.98], [-5.72, 4.41, 8.97], [-8.11, 5.14, 10.17], [-8.87, 2.49, 10.17], [-5.63, 0.55, 11.33], [-6.46, 3.2, 11.33], [-7.25, 4.91, 11.94], [-9.67, 2.25, 11.95], [-8.88, 3.96, 12.56], [-8.05, 1.3, 12.56], [-5.67, 2.03, 13.73], [-6.42, 4.68, 13.73], [-8.05, 2.75, 14.89], [-8.88, 0.09, 14.89], [-9.67, 1.8, 15.51], [-7.26, 4.45, 15.51], [-6.46, 0.85, 16.12], [-5.63, 3.51, 16.12], [-8.09, 4.23, 17.29], [-8.84, 1.58, 17.29], [-5.63, 4.95, 18.45], [-6.46, 2.3, 18.45], [-7.26, 4.0, 19.07], [-9.67, 1.35, 19.07], [-8.88, 3.06, 19.69], [-8.05, 0.4, 19.69], [-5.67, 1.13, 20.85], [-6.42, 3.78, 20.85], [-8.05, 1.85, 22.02], [-8.88, 4.5, 22.02], [-9.67, 0.9, 22.63], [-7.26, 3.55, 22.63], [-6.46, 5.26, 23.25], [-5.63, 2.61, 23.25], [-8.09, 3.33, 24.41], [-8.84, 0.68, 24.41], [-5.63, 4.05, 25.58], [-6.46, 1.4, 25.58], [-7.25, 3.1, 26.2], [-9.67, 0.45, 26.21], [-8.86, 2.14, 26.83], [-8.07, 4.79, 26.85], [-5.69, 0.11, 27.92], [-6.47, 2.87, 27.95], [-7.96, 0.9, 29.29], [-8.88, 3.48, 29.35], [-9.61, 5.24, 29.8], [-7.18, 2.62, 29.98], [-6.24, 4.35, 30.5], [-5.4, 1.78, 30.17], [-8.72, 4.97, 31.5], [-3.87, 4.89, 45.19], [-2.26, 1.12, 44.71], [-2.26, 3.83, 44.02], [-3.87, 2.19, 43.51], [-2.26, 0.26, 42.57], [-3.87, 3.9, 41.97], [-3.87, 1.27, 41.3], [-2.26, 2.94, 40.67], [-3.87, 4.85, 39.82], [-2.26, 1.21, 39.2], [-2.26, 3.86, 38.5], [-3.87, 2.19, 37.89], [-2.27, 0.29, 37.02], [-3.91, 3.93, 36.41], [-3.93, 1.26, 35.74], [-2.29, 2.92, 35.16], [-3.9, 4.84, 34.22], [-2.39, 1.2, 33.71], [-2.25, 3.71, 33.03], [-3.68, 2.02, 31.99], [-7.09, 4.89, 45.19], [-5.48, 1.12, 44.71], [-5.48, 3.83, 44.02], [-7.1, 2.19, 43.51], [-5.48, 0.26, 42.57], [-7.1, 3.9, 41.97], [-7.1, 1.27, 41.3], [-5.48, 2.94, 40.67], [-7.1, 4.85, 39.82], [-5.48, 1.21, 39.2], [-5.48, 3.86, 38.5], [-7.1, 2.19, 37.89], [-5.49, 0.29, 37.06], [-7.06, 3.92, 36.37], [-7.05, 1.23, 35.72], [-5.48, 2.89, 35.05], [-7.01, 4.8, 34.09], [-5.5, 1.21, 33.54], [-5.31, 3.62, 32.91], [-7.16, 2.27, 32.27], [-0.65, 4.89, 45.19], [-8.71, 1.12, 44.71], [-8.71, 3.83, 44.02], [-0.65, 2.19, 43.51], [-8.71, 0.26, 42.57], [-0.65, 3.9, 41.97], [-0.65, 1.27, 41.3], [-8.71, 2.94, 40.67], [-0.65, 4.85, 39.82], [-8.71, 1.21, 39.2], [-8.71, 3.86, 38.5], [-0.65, 2.19, 37.89], [-8.68, 0.29, 37.01], [-0.64, 3.94, 36.4], [-0.64, 1.28, 35.74], [-8.69, 2.92, 35.13], [-0.7, 4.96, 34.16], [-8.58, 1.21, 33.68], [-8.84, 3.72, 33.02], [-0.68, 2.02, 32.56]], "largest_force_eV_per_A": 0.076}, "notes_on_the_results": {"warnings": ["Alone, the slab of RhF₃ has states deep in its gap, as a face that isn't fully reconstructed does. Its bare levels, the dipole and the work may therefore be far from a real surface's, and so may the line-up where the crystals hardly bond."]}, "run_times": ["structure search with the learned potential PET-MAD and D3 (172 atoms): 272 s on 16 vCPUs (Intel Xeon).", "r²SCAN+rVV10 potentials and edges of a bulk crystal in our DFT code (8 atoms): 4 s on 16 vCPUs (AMD EPYC).", "HSE06 band edges of a bulk crystal in our DFT code (8 atoms): 6 s on 16 vCPUs (AMD EPYC).", "r²SCAN+rVV10 relaxation of a slab in our DFT code, 3 runs (60 to 172 atoms): 96 to 1,133 s each on 16 vCPUs (Intel Xeon).", "r²SCAN+rVV10 single point of a slab in our DFT code (172 atoms): 515 s on 60 vCPUs (AMD EPYC).", "r²SCAN+rVV10 single point of a slab in our DFT code, 2 runs (60 to 112 atoms): 81 to 261 s each on 16 vCPUs (Intel Xeon)."]}